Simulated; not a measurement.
{"formula": "Mg3Ta2O8", "space_group": "C2/c", "property": "Bader charges", "method": {"name": "r²SCAN, with Bader's analysis of the density", "program": "our DFT code", "known_error": "In our tests on over 100 crystals, our DFT code's and VASP's mean charges of an element differed by 0.01 e in the median, and by about 0.3 e at most, in perchlorates, where our DFT code's match a calculation with all the electrons."}, "notes": ["A Bader charge is not an oxidation state: in a salt it's usually smaller, and in an alloy it also counts how the atoms share the space.", "Our own script averages the atoms' charges, and gives any maximum of the density on a bond between two like atoms of a non-metal or metalloid to those atoms.", "The values leave out spin–orbit coupling.", "The remaining notes are on the crystal's structure and ground state.", "In a wide-gap oxide of Ti, V, Nb, Ta, Mo or W, the gap in r²SCAN is typically 0 to 15% below the measured edge of absorption, by our tests."], "caution": "The crystal's structure or ground state is in some doubt; see the notes after the results.", "structure": {"cell": {"a": 8.895, "b": 8.407, "c": 9.479, "beta": 115.39}, "sites": [["Mg", "4e", 0, 0.2439, 0.25], ["Mg", "8f", 0.1576, 0.4708, 0.9941], ["Ta", "8f", 0.0821, 0.1421, 0.6271], ["O", "8f", 0.0358, 0.1002, 0.105], ["O", "8f", 0.0579, 0.3624, 0.582], ["O", "8f", 0.1488, 0.1423, 0.8548], ["O", "8f", 0.1966, 0.383, 0.3506]], "relaxed_in": "r²SCAN", "starting_structure": "a guess, made by putting other elements into another crystal's structure, and relaxing or resizing it with learned potentials"}, "values": {"mean_charges_e": {"Mg": 1.76, "Ta": 3.03, "O": -1.42}, "mean_basin_volumes_Å3": {"Mg": 5.2, "Ta": 9.1, "O": 15.8}}, "ground_state": {"method": "r²SCAN", "program": "our DFT code", "energy_above_hull_meV_per_atom": 57, "magnetic_order": "none"}, "notes_on_the_results": {"notes": ["The remaining notes are on the crystal's structure and ground state.", "Learned potentials relaxed some other structures of this formula and put them higher, and DFT didn't calculate them, so one may still be lower."]}, "run_times": {"this_property": ["Our DFT code, r²SCAN single point with Bader charges (26 atoms, 144 k-points): 14 s on 16 vCPUs (AMD EPYC)."]}}